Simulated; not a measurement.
{"series": "Ordered monolayers: R = 1H,1H,2H,2H-perfluorodecyl; bare CoSi₂(111), ending in a Si–Co–Si trilayer; 2.73 molecules per nm²", "what_changes": "the head", "about": "These values are gathered from the members' own records, and the series may have further members that aren't given here. A pair of members is compared in the methods that have both. The methods disagree on it if two put it in opposite orders, each by more than any stated margin, and it's otherwise too close to tell if one is within that margin. Signs are counted likewise. A percentage is null where the mean size is within the margin. Agreement between methods doesn't show that they're right.", "quantities": [{"quantity": "the energy of the equation, per molecule, in eV", "methods_and_checks": ["Plane-wave PAW DFT in VASP 6.6.1, at 0 K with no vibrations. rev-vdW-DF2 relaxed the structures, and r²SCAN+rVV10, optB88-vdW and BEEF-vdW are single points on those. These calculations missed our marks against measured monolayers, as their changes of work function are off by 69 to 87%, mostly too negative, and their energies are unchecked. A second, harder search of 55 random layers found a packing over 0.1 eV lower for 3 of them, by up to 0.3 eV (16%). It moved their changes of work function, which depend strongly on the packing, by about 0.14 eV (12%) on average, and by up to 1.6 eV."], "members": [{"member": "R–COOH → RCOO* + ½ H₂", "rev-vdW-DF2": -1.55, "r²SCAN+rVV10": -1.84, "optB88-vdW": -1.93, "BEEF-vdW": -1.47}, {"member": "R–NH₂ → RNH₂*", "rev-vdW-DF2": -1.6, "r²SCAN+rVV10": -1.9, "optB88-vdW": -1.98, "BEEF-vdW": -1.49}, {"member": "R–PO(OH)₂ → RPO₃H* + ½ H₂", "note": "One of the face's Co has moved by 0.8 Å under the layer, and the values include that change of the face.", "rev-vdW-DF2": -2.43, "r²SCAN+rVV10": -2.91, "optB88-vdW": -2.81, "BEEF-vdW": -2.34}, {"member": "R–SH → RS* + ½ H₂", "rev-vdW-DF2": -2.09, "r²SCAN+rVV10": -2.36, "optB88-vdW": -2.42, "BEEF-vdW": -2.02}], "agreement": {"margin": 0.1, "all methods": {"on_each_member's_sign": {"agree": 4, "disagree": 0}, "on_each_pair's_order": {"agree": 5, "disagree": 0, "too_close_to_tell": 1}}, "r²SCAN+rVV10 against rev-vdW-DF2": {"on_each_member's_sign": {"agree": 4, "disagree": 0}, "on_each_pair's_order": {"agree": 5, "disagree": 0, "too_close_to_tell": 1}, "mean_difference": -0.335, "mean_absolute_difference_as_percent_of_the_mean_size": 17.5, "mean_absolute_difference_in_changes_between_members_as_percent_of_their_mean_size": 20.4}, "optB88-vdW against rev-vdW-DF2": {"on_each_member's_sign": {"agree": 4, "disagree": 0}, "on_each_pair's_order": {"agree": 5, "disagree": 0, "too_close_to_tell": 1}, "mean_difference": -0.367, "mean_absolute_difference_as_percent_of_the_mean_size": 19.2, "mean_absolute_difference_in_changes_between_members_as_percent_of_their_mean_size": 4.8}, "BEEF-vdW against rev-vdW-DF2": {"on_each_member's_sign": {"agree": 4, "disagree": 0}, "on_each_pair's_order": {"agree": 5, "disagree": 0, "too_close_to_tell": 1}, "mean_difference": 0.0875, "mean_absolute_difference_as_percent_of_the_mean_size": 4.6, "mean_absolute_difference_in_changes_between_members_as_percent_of_their_mean_size": 4.2}}}, {"quantity": "the change of work function, in eV", "methods_and_checks": ["Plane-wave PAW DFT in VASP 6.6.1, at 0 K with no vibrations. rev-vdW-DF2 relaxed the structures, and r²SCAN+rVV10, optB88-vdW and BEEF-vdW are single points on those. These calculations missed our marks against measured monolayers, as their changes of work function are off by 69 to 87%, mostly too negative, and their energies are unchecked. A second, harder search of 55 random layers found a packing over 0.1 eV lower for 3 of them, by up to 0.3 eV (16%). It moved their changes of work function, which depend strongly on the packing, by about 0.14 eV (12%) on average, and by up to 1.6 eV."], "members": [{"member": "R–COOH → RCOO* + ½ H₂", "rev-vdW-DF2": -1.28, "r²SCAN+rVV10": -1.45, "optB88-vdW": -1.28, "BEEF-vdW": -1.23}, {"member": "R–NH₂ → RNH₂*", "rev-vdW-DF2": -1.48, "r²SCAN+rVV10": -1.61, "optB88-vdW": -1.49, "BEEF-vdW": -1.49}, {"member": "R–PO(OH)₂ → RPO₃H* + ½ H₂", "note": "One of the face's Co has moved by 0.8 Å under the layer, and the values include that change of the face.", "rev-vdW-DF2": -0.97, "r²SCAN+rVV10": -1.14, "optB88-vdW": -0.96, "BEEF-vdW": -0.94}, {"member": "R–SH → RS* + ½ H₂", "rev-vdW-DF2": -0.18, "r²SCAN+rVV10": -0.28, "optB88-vdW": -0.16, "BEEF-vdW": -0.13}], "agreement": {"margin": 0.3, "all methods": {"on_each_member's_sign": {"agree": 3, "disagree": 0, "too_close_to_tell": 1}, "on_each_pair's_order": {"agree": 4, "disagree": 0, "too_close_to_tell": 2}}, "r²SCAN+rVV10 against rev-vdW-DF2": {"on_each_member's_sign": {"agree": 3, "disagree": 0, "too_close_to_tell": 1}, "on_each_pair's_order": {"agree": 5, "disagree": 0, "too_close_to_tell": 1}, "mean_difference": -0.143, "mean_absolute_difference_as_percent_of_the_mean_size": 14.6, "mean_absolute_difference_in_changes_between_members_as_percent_of_their_mean_size": 5.9}, "optB88-vdW against rev-vdW-DF2": {"on_each_member's_sign": {"agree": 3, "disagree": 0, "too_close_to_tell": 1}, "on_each_pair's_order": {"agree": 5, "disagree": 0, "too_close_to_tell": 1}, "mean_difference": 0.005, "mean_absolute_difference_as_percent_of_the_mean_size": 1.0, "mean_absolute_difference_in_changes_between_members_as_percent_of_their_mean_size": 2.4}, "BEEF-vdW against rev-vdW-DF2": {"on_each_member's_sign": {"agree": 3, "disagree": 0, "too_close_to_tell": 1}, "on_each_pair's_order": {"agree": 4, "disagree": 0, "too_close_to_tell": 2}, "mean_difference": 0.03, "mean_absolute_difference_as_percent_of_the_mean_size": 3.6, "mean_absolute_difference_in_changes_between_members_as_percent_of_their_mean_size": 4.8}}}]}